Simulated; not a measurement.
{"material": "P-62m NaO(0001) on Pnnm InS(101)", "family": "junctions of semiconductors and insulators", "design": {"substrate": "InS", "film": "NaO", "fit": 1}, "method": "One abrupt interface between two stoichiometric slabs in vacuum, at 0 K, with the film strained to the substrate. Indices are on the axes of each space group's standard setting. Each crystal was relaxed beforehand in r²SCAN+rVV10 in VASP. The learned potential PET-MAD ranked its faces and endings, and with D3 chose the arrangement, and but for magnetic metals and some other magnets set the film's thinning and inner displacements and each slab's far face, which DFT holds as they are. r²SCAN+rVV10 in our DFT code (PAW, 480 eV, dipole correction) relaxed up to 6 Å on each side of the interface, and the same atoms of each slab alone, for up to three pairs of endings. The values are those of the pair with the highest work of separation less the cost of its two cuts, which is the potential's less what the bare slabs gain in DFT. Band edges are those of the unstrained bulk crystals in HSE06, plus any spin–orbit shift from r²SCAN in VASP, lined up by the atoms' potentials in each slab's middle, and followed to the interface along any field there.", "check_against_measurements": {"summary": "The valence offsets were compared with published measurements on 103 pairs, whatever face was measured, and the conduction offsets on 40, many of them derived from measured gaps. They were 0.91 and 0.93 eV off (root mean square). Half of the valence offsets were within 0.38 eV, but 19 missed by over 1 eV, and the worst by 3.9 eV. Sorted afterwards, those with a face that is said to be made neutral by a partly filled plane, or with a warning of a field, did no better than predicting no change, and those with a gap of over 6 eV were about 1.2 eV off. The work and the dipole are unchecked. About a fifth of the library was added after this comparison: most of its magnets, ordered alloys and semimetals, every crystal of over 24 atoms, and those with Pr, Nd or a noble gas.", "properties": {"valence offset": {"bar": "missed, with a mean error in a change of 0.92 eV, against a bar of 0.35 and 1.76 for predicting no change", "least_change_taken_as_resolved": "0.95 eV"}, "conduction offset": {"bar": "missed, with a mean error in a change of 0.70 eV, against a bar of 0.35 and 1.42 for predicting no change", "least_change_taken_as_resolved": "0.95 eV"}}}, "warnings": ["Nothing tests how far the two crystals would react in time, or whether this interface could be grown. Other faces, endings or oxygen contents can give very different values."], "caution": "Some of these results are doubtful; see the notes after them.", "substrate": {"formula": "InS", "space_group": "Pnnm", "lattice_lengths_A": [4.488, 10.7, 3.954], "face": "(101)", "cells_in_the_ending": 1, "outer_planes_before_relaxing": "In₂, S₄ at 0.4 Å, In₂ at 0.7 Å, In₂ at 3.0 Å", "on_the_relaxed_bare_face": "each element's outermost atom lies at a depth of 0.0 Å for S and 0.2 Å for In", "hse06_gap_eV": 1.89, "r2scan_rvv10_gap_without_spin_orbit_coupling_eV": 1.48, "spin_orbit_coupling_included": true, "bare_ionisation_energy_eV": 5.75, "bare_electron_affinity_eV": 3.86}, "film": {"formula": "NaO", "space_group": "P-62m", "lattice_lengths_A": [6.106, 6.106, 4.4], "face": "(0001)", "cells_in_the_ending": 2, "outer_planes_before_relaxing": "O₂, Na₃ at 0.8 Å, O₂ at 1.5 Å, O₂ at 2.2 Å", "on_the_relaxed_bare_face": "each element's outermost atom lies at a depth of 0.0 Å for O and 0.0 Å for Na", "note": "The lattice lengths are the unstrained crystal's, and the bare levels the strained film's.", "hse06_gap_eV": 3.98, "r2scan_rvv10_gap_without_spin_orbit_coupling_eV": 2.45, "spin_orbit_coupling_included": false, "bare_ionisation_energy_eV": 4.47, "bare_electron_affinity_eV": 0.49}, "fit": "2 cells of NaO(0001) on 1 of InS(101), with [11-20] along [10-1], in 64.0 Å² and 184 atoms; the film is strained by +1.2% and −2.0% in the plane and +0.4% along its normal", "values": {"valence_offset_eV": -0.39, "conduction_offset_eV": 1.7, "work_of_separation_J_per_m2": 0.97, "shortest_distance_across_A": 2.17, "interface_dipole_eV": -1.67, "alignment": "straddling (type I), with the lower conduction edge in InS and the higher valence edge in InS"}, "standard_errors": {}, "definitions": {"valence_offset_eV": "The film's valence edge less the substrate's.", "conduction_offset_eV": "The film's conduction edge less the substrate's.", "work_of_separation_J_per_m2": "The energy to part the interface into two relaxed slabs, with the film still strained.", "shortest_distance_across_A": "The shortest distance between an atom of the substrate and one of the film.", "interface_dipole_eV": "How far joining raises the film's levels against the substrate's, from where a common vacuum level puts them."}, "search": ["the learned potential PET-MAD, with D3's dispersion, relaxed 32 placings, and has a work of separation of 1.06 J/m² for this one", "InS ends, before relaxing and in one cell of its face, in In₂, S₄ at 0.4 Å, In₂ at 0.7 Å, In₂ at 3.0 Å", "NaO(0001) is made neutral by a partly filled outer plane, and ends, before relaxing and in 2 cells of its face, in O₂, Na₃ at 0.8 Å, O₂ at 1.5 Å, O₂ at 2.2 Å"], "other_endings": [], "bonding": "shortest distance across 2.17 Å (O–In, the film's atom first); contacts within 1.17 times their covalent radii and 0.7 Å of both atoms' shortest: O–In 3.1 per nm² at 2.17 Å, Na–S 7.8 per nm² at 2.69–3.01 Å, Na–In 1.6 per nm² at 3.11 Å", "structure": {"cell_A": [[5.981, 0.0, 0.0], [0.0, 10.7, 0.0], [0.0, 0.0, 60.48]], "symbols": "In In S S S S In In In In S S S S In In In In S S S S In In In In S S S S In In In In S S S S In In In In S S S S In In In In S S S S In In In In S S S S In In O O Na Na Na O O O O Na Na Na Na Na Na O O O O O O Na Na Na Na Na Na O O O O O O Na Na Na Na Na Na O O O O O O Na Na Na Na Na Na O O O O O O Na Na Na Na Na Na O O O O O O Na Na Na Na Na Na O O O O O O Na Na Na Na Na Na O O O O O O Na Na Na Na Na Na O O O O O O Na Na Na Na Na Na O O O O Na Na Na O O", "substrate_atoms": 64, "positions_from_the_learned_potential_A": [[0.28, 9.5, 7.55], [3.27, 6.56, 7.56], [0.6, 3.79, 7.31], [3.59, 1.56, 7.35], [0.74, 7.03, 7.42], [3.73, 9.03, 7.43], [1.13, 1.46, 7.72], [4.13, 3.9, 7.72], [3.43, 9.49, 9.96], [0.43, 6.56, 9.95], [3.76, 3.79, 10.32], [0.76, 1.57, 10.32], [3.87, 7.01, 10.33], [0.88, 9.04, 10.33], [4.21, 1.36, 10.61], [1.22, 4.0, 10.62], [0.69, 9.42, 12.89], [3.68, 6.62, 12.89], [1.05, 3.71, 13.2], [4.04, 1.64, 13.2], [1.17, 6.99, 13.31], [4.16, 9.06, 13.31], [1.53, 1.28, 13.63], [4.52, 4.07, 13.63], [4.06, 9.42, 15.85], [1.07, 6.62, 15.85], [4.41, 3.71, 16.17], [1.42, 1.64, 16.17], [4.54, 6.99, 16.28], [1.55, 9.06, 16.28], [4.9, 1.28, 16.59], [1.91, 4.07, 16.59], [1.44, 9.42, 18.82], [4.43, 6.62, 18.82], [1.8, 3.71, 19.13], [4.79, 1.64, 19.13], [1.93, 6.99, 19.25], [4.92, 9.06, 19.25], [2.28, 1.28, 19.56], [5.27, 4.07, 19.56], [4.81, 9.42, 21.79], [1.82, 6.62, 21.79], [5.17, 3.71, 22.1], [2.17, 1.64, 22.1], [5.29, 6.99, 22.21], [2.3, 9.06, 22.21], [5.65, 1.28, 22.53], [2.66, 4.07, 22.53], [2.15, 9.43, 24.74], [5.24, 6.66, 24.8], [2.54, 3.7, 25.06], [5.52, 1.61, 25.05], [2.72, 7.02, 25.19], [5.65, 9.1, 25.26], [3.03, 1.25, 25.45], [0.02, 4.06, 25.48], [5.51, 9.29, 27.88], [2.55, 6.69, 27.68], [5.83, 3.58, 27.98], [2.89, 1.57, 27.98], [0.13, 6.89, 28.12], [3.22, 8.8, 28.85], [0.44, 1.17, 28.52], [3.32, 4.05, 28.24], [3.41, 7.26, 51.98], [0.43, 9.58, 53.17], [4.41, 8.85, 53.11], [2.07, 0.0, 52.3], [1.18, 7.59, 52.36], [2.97, 8.63, 51.46], [0.13, 9.66, 51.66], [3.07, 1.5, 50.93], [0.37, 5.87, 50.85], [4.87, 8.08, 50.34], [5.02, 0.57, 50.37], [1.78, 9.59, 49.93], [1.81, 3.06, 50.09], [2.35, 6.48, 50.1], [4.87, 4.43, 50.13], [2.85, 0.95, 49.52], [0.04, 6.33, 49.43], [2.98, 8.1, 48.61], [5.91, 9.86, 48.68], [5.93, 2.78, 48.82], [3.0, 4.55, 48.79], [3.82, 10.05, 47.93], [1.11, 0.98, 48.0], [0.83, 7.9, 47.9], [0.86, 4.75, 47.98], [4.18, 6.33, 47.92], [3.83, 2.52, 48.04], [2.95, 8.07, 47.08], [5.94, 9.88, 47.15], [5.95, 2.78, 47.28], [2.99, 4.51, 47.26], [2.95, 0.96, 46.5], [5.94, 6.31, 46.5], [4.85, 8.27, 45.74], [5.15, 0.96, 45.74], [1.86, 9.7, 45.74], [1.86, 2.92, 45.74], [2.16, 6.31, 45.74], [4.86, 4.35, 45.74], [2.95, 0.96, 44.98], [5.94, 6.31, 44.98], [2.96, 8.09, 44.3], [5.95, 9.87, 44.31], [5.95, 2.74, 44.3], [2.96, 4.52, 44.31], [3.83, 10.06, 43.53], [1.14, 0.96, 43.53], [0.84, 7.91, 43.53], [0.84, 4.71, 43.53], [4.14, 6.31, 43.53], [3.83, 2.56, 43.53], [2.96, 8.09, 42.76], [5.95, 9.87, 42.76], [5.95, 2.74, 42.76], [2.96, 4.52, 42.76], [2.95, 0.96, 42.09], [5.94, 6.31, 42.09], [4.85, 8.27, 41.32], [5.15, 0.96, 41.32], [1.86, 9.7, 41.33], [1.86, 2.92, 41.32], [2.16, 6.31, 41.32], [4.86, 4.35, 41.33], [2.95, 0.96, 40.56], [5.94, 6.31, 40.56], [2.96, 8.09, 39.89], [5.95, 9.87, 39.89], [5.95, 2.74, 39.89], [2.96, 4.52, 39.89], [3.83, 10.06, 39.12], [1.14, 0.96, 39.12], [0.84, 7.91, 39.12], [0.84, 4.71, 39.12], [4.14, 6.31, 39.12], [3.83, 2.56, 39.12], [2.96, 8.09, 38.34], [5.95, 9.87, 38.35], [5.95, 2.74, 38.34], [2.96, 4.52, 38.35], [2.95, 0.96, 37.67], [5.94, 6.31, 37.67], [4.85, 8.27, 36.91], [5.15, 0.96, 36.91], [1.86, 9.7, 36.91], [1.86, 2.92, 36.91], [2.16, 6.31, 36.91], [4.86, 4.35, 36.91], [2.95, 0.96, 36.15], [5.94, 6.31, 36.15], [2.94, 8.1, 35.38], [5.95, 9.88, 35.43], [5.96, 2.73, 35.54], [2.95, 4.51, 35.49], [3.8, 10.09, 34.58], [1.21, 0.97, 34.72], [0.78, 7.91, 34.68], [0.81, 4.7, 34.73], [4.11, 6.3, 34.69], [3.84, 2.56, 34.7], [2.88, 8.07, 33.85], [0.02, 9.9, 33.9], [0.01, 2.76, 34.01], [2.92, 4.5, 33.95], [3.02, 1.0, 33.09], [5.83, 6.3, 33.23], [4.72, 8.52, 32.53], [5.37, 1.1, 32.66], [1.73, 9.66, 32.36], [1.81, 2.89, 32.3], [2.05, 6.23, 32.63], [4.74, 4.34, 32.46], [3.59, 10.69, 32.07], [0.01, 6.73, 31.78], [5.8, 2.83, 31.12], [3.04, 5.05, 31.02], [0.84, 4.85, 30.22], [4.4, 6.66, 30.19], [3.85, 1.6, 30.53], [0.4, 1.52, 30.65], [2.86, 3.73, 30.34]], "relaxed_positions_A": [[0.28, 9.5, 7.55], [3.27, 6.56, 7.56], [0.6, 3.79, 7.31], [3.59, 1.56, 7.35], [0.74, 7.03, 7.42], [3.73, 9.03, 7.43], [1.13, 1.46, 7.72], [4.13, 3.9, 7.72], [3.43, 9.49, 9.96], [0.43, 6.56, 9.95], [3.76, 3.79, 10.32], [0.76, 1.57, 10.32], [3.87, 7.01, 10.33], [0.88, 9.04, 10.33], [4.21, 1.36, 10.61], [1.22, 4.0, 10.62], [0.69, 9.42, 12.89], [3.68, 6.62, 12.89], [1.05, 3.71, 13.2], [4.04, 1.64, 13.2], [1.17, 6.99, 13.31], [4.16, 9.06, 13.31], [1.53, 1.28, 13.63], [4.52, 4.07, 13.63], [4.06, 9.42, 15.85], [1.07, 6.62, 15.85], [4.41, 3.71, 16.17], [1.42, 1.64, 16.17], [4.54, 6.99, 16.28], [1.55, 9.06, 16.28], [4.9, 1.28, 16.59], [1.91, 4.07, 16.59], [1.44, 9.42, 18.82], [4.43, 6.62, 18.82], [1.8, 3.71, 19.13], [4.79, 1.64, 19.13], [1.93, 6.99, 19.25], [4.92, 9.06, 19.25], [2.28, 1.28, 19.56], [5.27, 4.07, 19.56], [4.81, 9.42, 21.79], [1.82, 6.62, 21.79], [5.17, 3.71, 22.1], [2.17, 1.64, 22.1], [5.29, 6.99, 22.21], [2.3, 9.06, 22.21], [5.65, 1.28, 22.53], [2.66, 4.07, 22.53], [2.13, 9.43, 24.73], [5.22, 6.66, 24.8], [2.54, 3.7, 25.07], [5.53, 1.62, 25.05], [2.7, 7.03, 25.19], [5.63, 9.09, 25.25], [3.04, 1.25, 25.43], [0.02, 4.06, 25.46], [5.47, 9.3, 27.88], [2.53, 6.71, 27.68], [5.82, 3.58, 27.98], [2.89, 1.56, 27.97], [0.1, 6.9, 28.12], [3.19, 8.8, 28.89], [0.45, 1.18, 28.53], [3.31, 4.06, 28.21], [3.42, 7.26, 51.99], [0.44, 9.59, 53.18], [4.42, 8.86, 53.12], [2.08, 0.01, 52.31], [1.19, 7.59, 52.37], [2.99, 8.63, 51.48], [0.14, 9.67, 51.67], [3.08, 1.5, 50.95], [0.38, 5.88, 50.86], [4.88, 8.09, 50.35], [5.03, 0.58, 50.38], [1.8, 9.59, 49.94], [1.82, 3.07, 50.1], [2.36, 6.48, 50.11], [4.88, 4.43, 50.15], [2.87, 0.95, 49.53], [0.05, 6.33, 49.44], [2.99, 8.1, 48.62], [5.92, 9.86, 48.7], [5.94, 2.78, 48.84], [3.01, 4.56, 48.81], [3.84, 10.06, 47.95], [1.12, 0.99, 48.01], [0.84, 7.91, 47.92], [0.87, 4.75, 47.99], [4.19, 6.33, 47.93], [3.84, 2.52, 48.06], [2.97, 8.08, 47.09], [5.96, 9.89, 47.17], [5.96, 2.78, 47.3], [3.0, 4.52, 47.27], [2.96, 0.96, 46.51], [5.95, 6.31, 46.51], [4.86, 8.27, 45.75], [5.16, 0.96, 45.75], [1.88, 9.71, 45.75], [1.87, 2.92, 45.75], [2.17, 6.31, 45.75], [4.87, 4.36, 45.75], [2.96, 0.96, 44.99], [5.95, 6.31, 44.99], [2.97, 8.1, 44.32], [5.96, 9.88, 44.32], [5.96, 2.75, 44.32], [2.97, 4.53, 44.32], [3.84, 10.06, 43.54], [1.16, 0.96, 43.54], [0.85, 7.92, 43.54], [0.85, 4.71, 43.54], [4.15, 6.31, 43.54], [3.84, 2.57, 43.54], [2.97, 8.1, 42.77], [5.96, 9.88, 42.77], [5.96, 2.75, 42.77], [2.97, 4.53, 42.77], [2.96, 0.96, 42.1], [5.95, 6.31, 42.1], [4.86, 8.27, 41.34], [5.16, 0.96, 41.34], [1.88, 9.71, 41.34], [1.87, 2.92, 41.34], [2.17, 6.31, 41.34], [4.87, 4.36, 41.34], [2.96, 0.96, 40.57], [5.95, 6.31, 40.57], [2.97, 8.1, 39.9], [5.96, 9.88, 39.9], [5.96, 2.75, 39.9], [2.97, 4.53, 39.9], [3.84, 10.06, 39.13], [1.16, 0.96, 39.13], [0.85, 7.92, 39.13], [0.85, 4.71, 39.13], [4.15, 6.31, 39.13], [3.84, 2.57, 39.13], [2.97, 8.1, 38.36], [5.96, 9.88, 38.36], [5.96, 2.75, 38.36], [2.97, 4.53, 38.36], [2.96, 0.96, 37.68], [5.95, 6.31, 37.68], [4.86, 8.27, 36.92], [5.16, 0.96, 36.92], [1.88, 9.71, 36.92], [1.87, 2.92, 36.92], [2.17, 6.31, 36.92], [4.87, 4.36, 36.92], [2.96, 0.96, 36.16], [5.95, 6.31, 36.16], [2.95, 8.11, 35.4], [5.96, 9.89, 35.45], [5.97, 2.74, 35.55], [2.95, 4.52, 35.49], [3.81, 10.1, 34.57], [1.23, 0.98, 34.72], [0.8, 7.91, 34.69], [0.82, 4.71, 34.72], [4.12, 6.3, 34.69], [3.85, 2.56, 34.69], [2.9, 8.08, 33.86], [0.03, 9.91, 33.92], [0.02, 2.77, 34.02], [2.94, 4.51, 33.96], [3.04, 1.0, 33.07], [5.85, 6.32, 33.26], [4.75, 8.51, 32.54], [5.38, 1.11, 32.66], [1.72, 9.7, 32.33], [1.82, 2.9, 32.28], [2.05, 6.25, 32.6], [4.76, 4.36, 32.44], [3.61, 10.68, 32.08], [-0.03, 6.64, 31.78], [5.8, 2.8, 31.13], [3.02, 5.01, 31.04], [0.84, 4.85, 30.2], [4.38, 6.63, 30.18], [3.84, 1.59, 30.53], [0.42, 1.51, 30.67], [2.86, 3.71, 30.31]], "largest_force_eV_per_A": 0.06}, "notes_on_the_results": {"warnings": ["NaO's bare levels, and so the dipole, are those of its partly filled plane, and may be far from a real surface's. So may the line-up, where the crystals hardly bond.", "The joined cell has rearranged, moving an atom of O in NaO by 1.7 Å, and another search could end elsewhere.", "Alone, the slab of NaO has rearranged, moving an atom of Na by 1.6 Å. Its bare levels are that slab's, and the work is measured against it."]}, "run_times": ["structure search with the learned potential PET-MAD and D3 (184 atoms): 664 s on 16 vCPUs (AMD EPYC).", "r²SCAN+rVV10 potentials and edges of a bulk crystal in our DFT code, 2 runs (8 to 12 atoms): 7 to 10 s each on 16 vCPUs (AMD EPYC, Intel Xeon).", "HSE06 band edges of a bulk crystal in our DFT code, 2 runs (8 to 12 atoms): 8 s each on 16 vCPUs (AMD EPYC).", "r²SCAN+rVV10 relaxation of a slab in our DFT code, 3 runs (64 to 184 atoms): 178 to 419 s each on 16 vCPUs (AMD EPYC, Intel Xeon).", "r²SCAN+rVV10 single point of a slab in our DFT code, 3 runs (64 to 184 atoms): 25 to 222 s each on 16 vCPUs (AMD EPYC)."]}